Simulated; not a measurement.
{"material": "P6₃/mmc MnBi(10-10) on F-43m ZnTe(110)", "family": "metals on semiconductors and insulators", "design": {"substrate": "ZnTe", "film": "MnBi", "fit": 1}, "method": "One abrupt interface between two stoichiometric slabs in vacuum, at 0 K, with the film strained to the substrate. Indices are on the axes of each space group's standard setting. Each crystal was relaxed beforehand in r²SCAN+rVV10 in VASP. The learned potential PET-MAD ranked its faces and endings, and with D3 chose the arrangement, and but for magnetic metals and some other magnets set the film's thinning and inner displacements and each slab's far face, which DFT holds as they are. r²SCAN+rVV10 in our DFT code (PAW, 480 eV, dipole correction) relaxed up to 6 Å on each side of the interface, and the same atoms of each slab alone, for up to three pairs of endings. The values are those of the pair with the highest work of separation less the cost of its two cuts, which is the potential's less what the bare slabs gain in DFT. Band edges are those of the unstrained bulk crystals in HSE06, plus any spin–orbit shift from r²SCAN in VASP, lined up by the atoms' potentials in each slab's middle, and followed to the interface along any field there.", "check_against_measurements": {"summary": "The barriers were compared with published measurements on 249 pairs, whatever face was measured and with a pair's two barriers related by its measured gap, and were 0.45 eV off for electrons and 0.53 for holes (root mean square), with the largest misses on wide gaps. Their differences between two substrates under one metal beat predicting none, though for electrons only narrowly without the gaps of over 5 eV, but those between two metals on one substrate didn't: they were 0.44 eV off against 0.38, though 70% of those measured at 0.2 eV or more had the right sign. The works were compared with those of 62 pairs, mostly from liquid drops on ceramics or glass and then raised by 28% (the median by which the solid metals' calculated surface energies exceed their liquids' measured surface tensions), and were 0.76 J/m² too high on average, most of all on nitrides, SiC and diamond, and their differences were worse than predicting none (1.04 against 0.54 J/m²). The dipole is unchecked. Where two metals' barriers were calculated to differ by 0.65 eV or more, the measured difference was typically a third of that, so a ranking of metals is the calculation's, and may not hold in real contacts. The 25 electron barriers that were calculated at 0.6 eV or less, with 1.5 eV or more for holes, were 0.5 eV too low on average. About a fifth of the library was added after this comparison: most of its magnets, ordered alloys and semimetals, every crystal of over 24 atoms, and those with Pr, Nd or a noble gas. Eleven electron barriers with those metals, seven of them Cr's, were then 0.77 eV off, or 0.43 without Cr on BN, which was 2.2 eV too low. Three more were stopped unfinished.", "properties": {"electron barrier": {"bar": "missed, with an error in a change of substrate of 0.63 eV, against a bar of 0.40 and 1.31 for predicting no change", "least_change_taken_as_resolved": "0.65 eV"}, "hole barrier": {"bar": "missed, with an error in a change of substrate of 0.80 eV, against a bar of 0.40 and 1.71 for predicting no change", "least_change_taken_as_resolved": "0.8 eV"}}, "failed": {"a barrier's change between two metals on one substrate": "an error of 0.44 eV, against a bar of 0.40 and 0.38 for predicting no change", "work of separation": "an error in a change of 1.04 J/m², against a bar of 0.45 and 0.54 for predicting no change"}}, "known_limit": "Against measurements of liquid metals on crystals with a gap, this method's works of separation did worse than predicting no change. They are those of ideal, clean faces, and can be many times the measured ones, above all on diamond, SiC and nitrides. Our DFT code often warns that a k-mesh, which is shifted off Γ, lacks the crystal's symmetry. For 107 bulk crystals with that warning, the HSE06 gaps were within 0.1 eV of VASP's. Its effect on the slabs is untested.", "warnings": ["r²SCAN often makes a magnetic metal's moments too large, as it may MnBi's.", "Nothing tests how far the two crystals would react in time, or whether this interface could be grown. Other faces, endings or oxygen contents can give very different values."], "substrate": {"formula": "ZnTe", "space_group": "F-43m", "lattice_lengths_A": [6.085, 6.085, 6.085], "face": "(110)", "cells_in_the_ending": 1, "outer_planes_before_relaxing": "ZnTe, ZnTe at 2.2 Å", "on_the_relaxed_bare_face": "each element's outermost atom lies at a depth of 0.0 Å for Te and 0.7 Å for Zn", "hse06_gap_eV": 2.03, "r2scan_rvv10_gap_without_spin_orbit_coupling_eV": 1.83, "spin_orbit_coupling_included": true, "bare_ionisation_energy_eV": 5.37, "bare_electron_affinity_eV": 3.34}, "film": {"formula": "MnBi", "space_group": "P6_3/mmc", "lattice_lengths_A": [4.28, 4.28, 5.998], "face": "(10-10)", "cells_in_the_ending": 1, "outer_planes_before_relaxing": "Bi, Mn₂ at 1.2 Å, Bi at 2.5 Å", "on_the_relaxed_bare_face": "each element's outermost atom lies at a depth of 0.0 Å for Bi and 1.3 Å for Mn", "note": "The lattice lengths are the unstrained crystal's, and the bare levels the strained film's.", "bare_work_function_eV": 4.41}, "fit": "1 cell of MnBi(10-10) on 1 of ZnTe(110), with [1-210] along [1-10], in 26.2 Å² and 34 atoms; the film is strained by +1.5% and +0.5% in the plane and −1.1% along its normal", "values": {"electron_barrier_eV": 1.12, "hole_barrier_eV": 0.92, "work_of_separation_J_per_m2": 0.81, "shortest_distance_across_A": 2.72, "interface_dipole_eV": -0.04}, "standard_errors": {}, "definitions": {"electron_barrier_eV": "The substrate's conduction edge less the Fermi level.", "hole_barrier_eV": "The Fermi level less the substrate's valence edge.", "work_of_separation_J_per_m2": "The energy to part the interface into two relaxed slabs, with the film still strained.", "shortest_distance_across_A": "The shortest distance between an atom of the substrate and one of the film.", "interface_dipole_eV": "How far joining raises the film's levels against the substrate's, from where a common vacuum level puts them."}, "search": ["the learned potential PET-MAD, with D3's dispersion, relaxed 32 placings, and has a work of separation of 1.33 J/m² for this one", "ZnTe ends, before relaxing and in one cell of its face, in ZnTe, ZnTe at 2.2 Å", "MnBi ends, before relaxing and in one cell of its face, in Bi, Mn₂ at 1.2 Å, Bi at 2.5 Å", "the potential has no spin, and was given Ti in place of Mn", "in the search, magnetic MnBi kept its bulk's structure throughout"], "other_endings": [], "bonding": "shortest distance across 2.72 Å (Bi–Zn, the film's atom first); contacts within 1.17 times their covalent radii and 0.7 Å of both atoms' shortest: Bi–Zn 3.8 per nm² at 2.72 Å, Mn–Te 3.8 per nm² at 2.92 Å", "magnetism": ["bulk MnBi is ferromagnetic, with 4.0 µB on Mn and 3.9 µB for each formula unit, which came lowest from 6 collinear starts in VASP's r²SCAN before it was relaxed, by 113 meV for each magnetic atom; longer and non-collinear orders weren't tried, and the real crystal's may differ", "in our DFT code's spheres, which differ from VASP's, its magnetic atoms nearest the interface have 4.1 µB on Mn, against 4.2 µB on Mn at the bare face; inside the slab they have 4.1 µB on Mn", "with spins started as in the bulk, the joined cell has 31.7 µB, and its parts 31.8"], "moments_of_the_structures_atoms_bohr_magnetons": [0.0, 0.0, 0.0, -0.0, 0.0, 0.0, 0.0, -0.0, 0.0, 0.0, 0.0, -0.0, 0.0, 0.0, 0.01, 0.0, -0.0, 0.01, -0.25, 4.22, 4.22, -0.17, -0.16, 4.1, 4.1, -0.17, -0.16, 4.11, 4.09, -0.18, -0.16, 4.11, 4.13, -0.12], "structure": {"cell_A": [[4.303, 0.0, 0.0], [0.0, 6.085, 0.0], [0.0, 0.0, 46.08]], "symbols": "Zn Te Zn Te Zn Te Zn Te Zn Te Zn Te Zn Te Zn Te Zn Te Bi Mn Mn Bi Bi Mn Mn Bi Bi Mn Mn Bi Bi Mn Mn Bi", "substrate_atoms": 18, "positions_from_the_learned_potential_A": [[4.3, 5.62, 7.53], [2.15, 4.4, 6.81], [2.15, 3.06, 9.07], [4.3, 1.53, 9.17], [0.0, 6.07, 11.32], [2.15, 4.55, 11.27], [2.15, 3.04, 13.44], [0.0, 1.52, 13.44], [0.0, 0.0, 15.59], [2.15, 4.56, 15.59], [2.15, 3.04, 17.74], [0.0, 1.52, 17.74], [0.0, 6.06, 19.83], [2.15, 4.55, 19.95], [2.15, 3.02, 22.1], [4.3, 1.5, 21.97], [0.0, 5.95, 23.99], [2.15, 4.51, 24.46], [2.15, 4.79, 39.27], [4.3, 0.23, 38.05], [4.3, 3.27, 38.05], [2.15, 1.75, 36.83], [4.3, 4.79, 35.61], [2.15, 0.23, 34.39], [2.15, 3.27, 34.39], [4.3, 1.75, 33.16], [2.15, 4.79, 31.94], [4.3, 0.23, 30.72], [4.3, 3.27, 30.72], [2.15, 1.75, 29.5], [4.3, 4.79, 28.28], [2.15, 0.23, 27.06], [2.15, 3.27, 27.06], [4.3, 1.75, 25.83]], "relaxed_positions_A": [[4.3, 5.62, 7.53], [2.15, 4.4, 6.81], [2.15, 3.06, 9.07], [4.3, 1.53, 9.17], [0.0, 6.07, 11.32], [2.15, 4.55, 11.27], [2.15, 3.04, 13.44], [0.0, 1.52, 13.44], [0.0, 0.0, 15.59], [2.15, 4.56, 15.59], [2.15, 3.04, 17.74], [0.0, 1.52, 17.74], [0.0, 6.05, 19.85], [2.15, 4.54, 19.92], [2.15, 3.0, 22.09], [4.3, 1.5, 21.97], [0.0, 5.97, 24.03], [2.15, 4.48, 24.31], [2.15, 4.81, 39.29], [4.3, 0.24, 38.07], [4.3, 3.28, 38.07], [2.15, 1.76, 36.84], [4.3, 4.81, 35.62], [2.15, 0.24, 34.4], [2.15, 3.28, 34.4], [4.3, 1.76, 33.18], [2.15, 4.81, 31.96], [4.3, 0.24, 30.72], [4.3, 3.29, 30.75], [2.15, 1.79, 29.56], [4.3, 4.81, 28.25], [2.15, 0.25, 27.14], [2.15, 3.29, 26.98], [4.3, 1.72, 26.04]], "largest_force_eV_per_A": 0.059}, "run_times": ["structure search with the learned potential PET-MAD and D3 (34 atoms): 93 s on 16 vCPUs (AMD EPYC).", "r²SCAN+rVV10 potentials and edges of a bulk crystal in our DFT code (2 atoms): 4 s on 16 vCPUs (AMD EPYC).", "HSE06 band edges of a bulk crystal in our DFT code (2 atoms): 26 s on 16 vCPUs (Intel Xeon).", "r²SCAN+rVV10 relaxation of a slab in our DFT code, 3 runs (16 to 34 atoms): 33 to 315 s each on 16 vCPUs (Intel Xeon).", "r²SCAN+rVV10 single point of a slab in our DFT code, 3 runs (16 to 34 atoms): 31 to 458 s each on 16 vCPUs (AMD EPYC, Intel Xeon)."]}